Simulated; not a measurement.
{"reaction": "WO(OH)2Cl2 + H2O → WO(OH)3Cl + HCl", "what": "Protolysis in the gas: the OH of H2O takes the place of Cl on W, and that leaves with its H.", "about": "One reaction of two uncharged molecules in the gas. The first is a precursor for atomic layer or chemical vapour deposition, a fragment of one or the product of its earlier exchanges, and the other a co-reactant, etchant, by-product or radical that it may meet. Such reactions run where doses overlap, and are only analogues of those on a surface. The reaction was listed by rule, so the same pair may react faster in another way, and its molecules may never have been made. Each is taken as a monomer, though some, such as BH3 and many of Al's, dimerise. Formulas show which atoms are joined, and no multiple bonds.", "method": {"program": "PySCF 2.15.1, in Gaussian basis sets with density fitting. Elements beyond Kr have scalar-relativistic core potentials, and lighter ones no relativity.", "search": "The learned potential OrbMol-v2 searched each molecule's shapes, conformers and spins. It sought the path from random guesses with the bonds half made, and by drawing the free molecules together, and followed each saddle down on both sides. Isomers of one complex are taken to interconvert freely.", "structures": "The lowest few forms of each molecule and the lowest path's saddles were relaxed in ωB97X-D3(BJ), in def2-TZVP with def2-SVP on C and H. So were that path's intermediates, and the reactants' complex and the deepest one where the potential binds them by over 34 kJ/mol, in one whole spin. That functional also gave the harmonic vibrations (by finite differences), the dipoles, the Mayer bond orders and the Hirshfeld charges, whose free atoms are spherical, spin-restricted Hartree–Fock ones.", "energies": "Single points on those structures in def2-TZVPD, with no counterpoise correction. ωB97M-V is the main method, and each molecule has the spin that is lowest in it. Open shells are unrestricted, and so is a singlet saddle, pair's complex or molecule with a partly filled d shell, where ωB97X-D3(BJ) finds that lower. Those states were tested for stability only in that functional, from which the others start. The d⁰ molecules of Cr, Ru and Os were tested too, unless a doubt says otherwise, but are taken as open shells only where all four functionals prefer that by 8 kJ/mol or more, since exact exchange favours it. Other singlet molecules are restricted and untested. r²SCAN has no exact exchange, and usually puts barriers too low. Spin–orbit coupling is left out, but for the levels of free O, OH and halogen atoms, which are from separate first-order PBE0 runs in our DFT code.", "CCSD(T)": "On restricted Hartree–Fock orbitals with a frozen core, in def2-TZVPP, plus MP2's change on going to def2-QZVPP. It isn't extrapolated to a complete basis. Transition metals' outer s and p shells, and the d shells of Ga to Br and In to I, are correlated in these valence bases with no counterpoise correction, which overbinds their saddles and complexes (by up to 26 kJ/mol, or 39%, in a few tests in MP2).", "thermal_terms": "Ideal gases at 1 bar, of rigid rotors with unscaled harmonic vibrations, each in one conformer. The entropy of modes under about 100 cm⁻¹ is damped by Grimme's formula. All the methods share these terms.", "rates": "Transition-state theory from the free reactants over each saddle, with Eckart's tunnelling. That is in series with their meeting, as hard spheres 5 Å across, and with the products' parting, by detailed balance with such a meeting (or for a single product, with its falling apart at kT/h). They're forward rates, in the limit of high pressure, with any complex in a steady state. An error of 10 kJ/mol changes one eightfold at 300 °C. The shared entropies' error can be tenfold too, and isn't in the spread."}, "known_errors": ["Against measurements on small molecules, ωB97M-V missed three of our five marks. Its reaction enthalpies are off by 7 kJ/mol on average (8%) in 27 cases with no transition metal, which passed, and by 20 (24%) in 14 with one, which missed. Its 16 rates of abstraction are off threefold on average, which passed. Its 12 other rates are off twentyfold, and their changes between like cases by 106%, which missed. The worst are its only two of transition metals: Ti(NMe2)4 with NH3 is ten million times too slow, for no known reason, and Fe(CO)4 with H2, which changes spin, 20,000 times too fast. Its 20 activation energies are off by 7 kJ/mol (42%), which missed. In that order CCSD(T), which lacks that Ti case, is off by 6%, 16%, elevenfold, eightfold and 21%. Four more cases have no calculated rate. Nearly all the rates are of silanes and germanes, and none is of Mo, W, Ru, Rh or Ir, nor of an exchange between centres, a silylation, an addition to an oxo or a transfer of O.", "In 47 random cases with a rate, most of them small, a separate search from other random starts gave one over ten times higher in 1 (2%), by 300,000 times, and over ten times lower in 2.", "DFT refines only the potential's lowest saddle for a stage, unless that fails. "], "molecules": {"WO(OH)2Cl2": {"spin": "singlet", "reacting_bonds": ["W–Cl 2.28 Å, order 1.06"], "charges_e": ["W +0.79"], "dipole_D": 2.54, "symmetry_number": 1}, "H2O": {"spin": "singlet", "reacting_bonds": ["H–O 0.96 Å, order 1.00"], "dipole_D": 2.05, "symmetry_number": 2}, "WO(OH)3Cl": {"spin": "singlet", "reacting_bonds": ["W–O 1.89 Å, order 1.12"], "charges_e": ["W +0.86"], "dipole_D": 3.22, "symmetry_number": 1}, "HCl": {"spin": "singlet", "reacting_bonds": ["H–Cl 1.28 Å, order 0.99"], "dipole_D": 1.26, "symmetry_number": 1}}, "reaction_enthalpy_at_298_K_kJ_mol": {"ωB97M-V": 7.7, "PW6B95-D3(BJ)": 14.7, "PBE0-D3(BJ)": 16.0, "r²SCAN-D4": 12.5, "CCSD(T)": 10.4, "range": "8.3 kJ/mol, 68% of their mean size", "signs": "agree"}, "of_which_zero_point_kJ_mol": -7.1, "reaction_entropy_at_298_K_J_mol_K": -2.3, "ωB97M-V_reaction_free_energy_at_1_bar_kJ_mol": {"100 °C": 8.5, "200 °C": 8.5, "300 °C": 8.5, "400 °C": 8.3}, "paths": [{"whole_spin": "singlet", "tries": 312, "path": "The lowest found. A lower one may exist.", "stages": [{"saddle_between": "the reactants' complex and the products' complex, by descents in DFT", "imaginary_mode_cm-1": "444i", "enthalpy_over_the_free_reactants_at_298_K_kJ_mol": {"ωB97M-V": -1.0, "PW6B95-D3(BJ)": 4.9, "PBE0-D3(BJ)": -1.4, "r²SCAN-D4": -10.2, "CCSD(T)": 1.8, "range": "15.1 kJ/mol, of values near zero", "signs": "differ"}, "of_which_zero_point_kJ_mol": -1.9, "entropy_at_298_K_J_mol_K": -156.7, "parting": ["W–Cl 2.97 Å, order 0.31", "H–O 1.39 Å, order 0.28"], "forming": ["W–O 2.02 Å, order 0.77", "H–Cl 1.43 Å, order 0.67"], "charge_on_the_first_reactants_atoms_e": -0.01, "structure_Å": "W 0.00 0.00 0.00; Cl -1.05 1.04 -2.58; Cl 0.21 -1.99 -1.23; O -0.22 1.83 0.28; H -0.60 2.40 -0.41; O -1.75 -0.51 0.39; H -2.41 -0.73 -0.28; O 0.84 -0.41 1.38; O 1.37 0.59 -1.36; H 1.87 -0.15 -1.75; H 0.34 0.91 -2.24"}], "lowest_complexes_found": [{"what": "the reactants' complex", "enthalpy_over_the_free_reactants_at_298_K_kJ_mol": {"ωB97M-V": -54.7, "PW6B95-D3(BJ)": -48.1, "PBE0-D3(BJ)": -47.1, "r²SCAN-D4": -50.3, "range": "7.6 kJ/mol, 15% of their mean size", "signs": "agree"}, "entropy_at_298_K_J_mol_K": -136.2, "parting": ["W–Cl 2.34 Å, order 1.01", "H–O 0.97 Å, order 0.95"], "forming": ["W–O 2.45 Å, order 0.26", "H–Cl 2.76 Å, order 0.00"], "charge_on_the_first_reactants_atoms_e": -0.18}]}], "rates": {"°C": [100, 200, 300, 400], "log10_rate_constant_cm3_per_molecule_and_s": {"ωB97M-V": [-14.5, -14.3, -14.2, -14.1], "PW6B95-D3(BJ)": [-15.3, -15.0, -14.7, -14.5], "PBE0-D3(BJ)": [-14.4, -14.3, -14.2, -14.0], "r²SCAN-D4": [-13.2, -13.3, -13.4, -13.4], "CCSD(T)": [-14.9, -14.6, -14.4, -14.3], "range": [2.1, 1.7, 1.3, 1.1]}, "ωB97M-V_log10_chance_per_collision": [-5.2, -5.1, -5.0, -4.9], "ωB97M-V_limited_at_300_°C_by": "a saddle", "ωB97M-V_tunnelling_factor_at_the_highest_saddle": [1.0, 1.0, 1.0, 1.0]}, "run_times": ["search over shapes, conformers and spins, with the learned potential OrbMol-v2, 4 runs (2 to 9 atoms): 10 to 49 s each on 4 vCPUs (AMD EPYC, Intel Xeon).", "ωB97X-D3(BJ) relaxations and vibrations, and single points in four functionals, in PySCF, 2 runs (8 to 9 atoms): 595 to 814 s each on 8 vCPUs (Intel Xeon).", "ωB97X-D3(BJ) relaxations and vibrations, and single points in four functionals, in PySCF, 2 runs (2 to 3 atoms): 8 to 18 s each on 4 vCPUs (AMD EPYC).", "search for a reaction's path, with the learned potential OrbMol-v2, 2 runs (11 atoms): 324 to 506 s each on 16 vCPUs (AMD EPYC).", "ωB97X-D3(BJ) saddle search and vibrations, and single points in four functionals, in PySCF (11 atoms): 1,431 s on 8 vCPUs (AMD EPYC).", "ωB97X-D3(BJ) relaxation of a complex, its vibrations, and single points in four functionals, in PySCF (11 atoms): 579 s on 8 vCPUs (AMD EPYC).", "CCSD(T) in a triple-zeta basis, and MP2 in that and a quadruple-zeta one, in PySCF, 3 runs (8 to 11 atoms): 586 to 2,444 s each on 16 vCPUs (AMD EPYC, Intel Xeon).", "CCSD(T) in a triple-zeta basis, and MP2 in that and a quadruple-zeta one, in PySCF, 2 runs (2 to 3 atoms): 4 to 5 s each on 4 vCPUs (AMD EPYC)."]}